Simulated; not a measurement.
{"series": "Wet etching by HF₂⁻, with 2 further water molecules: Si–OSiH₃, with F or OSiH₃ on the centre", "what_changes": "the number of OSiH₃ groups on the centre", "about": "These values are gathered from the members' own records, and the series may have further members that aren't given here. A pair of members is compared in the methods that have both. The methods disagree on it if two put it in opposite orders, each by more than any stated margin, and it's otherwise too close to tell if one is within that margin. Signs are counted likewise. A percentage is null where the mean size is within the margin. Agreement between methods doesn't show that they're right.", "quantities": [{"quantity": "the free-energy barrier at 25 °C, in kJ/mol, as the largest rise from the separate reactants, their complex or an intermediate", "methods_and_checks": ["Each cluster is a free molecule, whose name gives the bond that breaks after a dash, or as atoms 1 and 2 of its SMILES, and one step's rate isn't a film's etch rate. The functionals' values are def2-TZVPD single points by PySCF 2.15.1, in SMD water unless another continuum is named, on B3LYP-D4's structures, which a learned potential proposed, and with B3LYP-D4's vibrations. Any CCSD(T) is Psi4 1.11's DLPNO, with MP2's correction to the basis limit and ωB97M-V's solvation. The separate reactants are the cluster alone, and the etchant with its waters, each at 1 mol/L but for water, which is pure. Every method's barrier is along the path whose top is the lowest found by ωB97M-V, though it may start from a minimum beside that path, and every method's highest free energy is on that same path, which needn't be the lowest by the other methods. These calculations missed their check against measurements. ωB97M-V's barriers are 13 kJ/mol (17%) off on average for molecules in water, and order 49 of 53 clearly different pairs rightly, but its differences are about as far off as the measured ones are large. Against films' etch rates it's 27 kJ/mol (30%) off for Si, Ge and their compounds, and 44 (54%) too low for metals' oxides. It orders only 24 of 35 clear pairs of films rightly, and wrongly makes nitride faster than silica in dilute HF, and Ge slower than Si in H₂O₂."], "members": [{"member": "SiF₃–OSiH₃", "note": "Associative. Its record lists a doubt.", "ωB97M-V": 35.6, "PBE0-D3(BJ)": 39.3, "r²SCAN-D4": 30.1, "LC-ωPBE-D3(BJ)": 41.6, "CCSD(T)": 40.6, "ωB97M-V in C-PCM": 38.8}, {"member": "Si(OSiH₃)F₂–OSiH₃", "note": "Associative.", "ωB97M-V": 35.0, "PBE0-D3(BJ)": 49.0, "r²SCAN-D4": 27.7, "LC-ωPBE-D3(BJ)": 47.6, "CCSD(T)": 52.7, "ωB97M-V in C-PCM": 41.8}], "agreement": {"margin": 4.0, "all methods": {"on_each_member's_sign": {"agree": 2, "disagree": 0}, "on_each_pair's_order": {"agree": 0, "disagree": 0, "too_close_to_tell": 1}}, "PBE0-D3(BJ) against ωB97M-V": {"on_each_member's_sign": {"agree": 2, "disagree": 0}, "on_each_pair's_order": {"agree": 0, "disagree": 0, "too_close_to_tell": 1}, "mean_difference": 8.85, "mean_absolute_difference_as_percent_of_the_mean_size": 25.1, "mean_absolute_difference_in_changes_between_members_as_percent_of_their_mean_size": null}, "r²SCAN-D4 against ωB97M-V": {"on_each_member's_sign": {"agree": 2, "disagree": 0}, "on_each_pair's_order": {"agree": 0, "disagree": 0, "too_close_to_tell": 1}, "mean_difference": -6.4, "mean_absolute_difference_as_percent_of_the_mean_size": 18.1, "mean_absolute_difference_in_changes_between_members_as_percent_of_their_mean_size": null}, "LC-ωPBE-D3(BJ) against ωB97M-V": {"on_each_member's_sign": {"agree": 2, "disagree": 0}, "on_each_pair's_order": {"agree": 0, "disagree": 0, "too_close_to_tell": 1}, "mean_difference": 9.3, "mean_absolute_difference_as_percent_of_the_mean_size": 26.3, "mean_absolute_difference_in_changes_between_members_as_percent_of_their_mean_size": null}, "CCSD(T) against ωB97M-V": {"on_each_member's_sign": {"agree": 2, "disagree": 0}, "on_each_pair's_order": {"agree": 0, "disagree": 0, "too_close_to_tell": 1}, "mean_difference": 11.4, "mean_absolute_difference_as_percent_of_the_mean_size": 32.2, "mean_absolute_difference_in_changes_between_members_as_percent_of_their_mean_size": null}, "ωB97M-V in C-PCM against ωB97M-V": {"on_each_member's_sign": {"agree": 2, "disagree": 0}, "on_each_pair's_order": {"agree": 0, "disagree": 0, "too_close_to_tell": 1}, "mean_difference": 5.0, "mean_absolute_difference_as_percent_of_the_mean_size": 14.2, "mean_absolute_difference_in_changes_between_members_as_percent_of_their_mean_size": null}}}, {"quantity": "the path's highest free energy above the separate reactants at 25 °C, in kJ/mol", "methods_and_checks": ["Each cluster is a free molecule, whose name gives the bond that breaks after a dash, or as atoms 1 and 2 of its SMILES, and one step's rate isn't a film's etch rate. The functionals' values are def2-TZVPD single points by PySCF 2.15.1, in SMD water unless another continuum is named, on B3LYP-D4's structures, which a learned potential proposed, and with B3LYP-D4's vibrations. Any CCSD(T) is Psi4 1.11's DLPNO, with MP2's correction to the basis limit and ωB97M-V's solvation. The separate reactants are the cluster alone, and the etchant with its waters, each at 1 mol/L but for water, which is pure. Every method's barrier is along the path whose top is the lowest found by ωB97M-V, though it may start from a minimum beside that path, and every method's highest free energy is on that same path, which needn't be the lowest by the other methods. These calculations missed their check against measurements. ωB97M-V's barriers are 13 kJ/mol (17%) off on average for molecules in water, and order 49 of 53 clearly different pairs rightly, but its differences are about as far off as the measured ones are large. Against films' etch rates it's 27 kJ/mol (30%) off for Si, Ge and their compounds, and 44 (54%) too low for metals' oxides. It orders only 24 of 35 clear pairs of films rightly, and wrongly makes nitride faster than silica in dilute HF, and Ge slower than Si in H₂O₂."], "members": [{"member": "SiF₃–OSiH₃", "ωB97M-V": 35.6, "PBE0-D3(BJ)": 39.3, "r²SCAN-D4": 30.1, "LC-ωPBE-D3(BJ)": 41.6, "CCSD(T)": 40.6, "ωB97M-V in C-PCM": 38.8}, {"member": "Si(OSiH₃)F₂–OSiH₃", "ωB97M-V": 35.0, "PBE0-D3(BJ)": 49.0, "r²SCAN-D4": 27.7, "LC-ωPBE-D3(BJ)": 47.6, "CCSD(T)": 52.7, "ωB97M-V in C-PCM": 41.8}], "agreement": {"margin": 4.0, "all methods": {"on_each_member's_sign": {"agree": 2, "disagree": 0}, "on_each_pair's_order": {"agree": 0, "disagree": 0, "too_close_to_tell": 1}}, "PBE0-D3(BJ) against ωB97M-V": {"on_each_member's_sign": {"agree": 2, "disagree": 0}, "on_each_pair's_order": {"agree": 0, "disagree": 0, "too_close_to_tell": 1}, "mean_difference": 8.85, "mean_absolute_difference_as_percent_of_the_mean_size": 25.1, "mean_absolute_difference_in_changes_between_members_as_percent_of_their_mean_size": null}, "r²SCAN-D4 against ωB97M-V": {"on_each_member's_sign": {"agree": 2, "disagree": 0}, "on_each_pair's_order": {"agree": 0, "disagree": 0, "too_close_to_tell": 1}, "mean_difference": -6.4, "mean_absolute_difference_as_percent_of_the_mean_size": 18.1, "mean_absolute_difference_in_changes_between_members_as_percent_of_their_mean_size": null}, "LC-ωPBE-D3(BJ) against ωB97M-V": {"on_each_member's_sign": {"agree": 2, "disagree": 0}, "on_each_pair's_order": {"agree": 0, "disagree": 0, "too_close_to_tell": 1}, "mean_difference": 9.3, "mean_absolute_difference_as_percent_of_the_mean_size": 26.3, "mean_absolute_difference_in_changes_between_members_as_percent_of_their_mean_size": null}, "CCSD(T) against ωB97M-V": {"on_each_member's_sign": {"agree": 2, "disagree": 0}, "on_each_pair's_order": {"agree": 0, "disagree": 0, "too_close_to_tell": 1}, "mean_difference": 11.4, "mean_absolute_difference_as_percent_of_the_mean_size": 32.2, "mean_absolute_difference_in_changes_between_members_as_percent_of_their_mean_size": null}, "ωB97M-V in C-PCM against ωB97M-V": {"on_each_member's_sign": {"agree": 2, "disagree": 0}, "on_each_pair's_order": {"agree": 0, "disagree": 0, "too_close_to_tell": 1}, "mean_difference": 5.0, "mean_absolute_difference_as_percent_of_the_mean_size": 14.2, "mean_absolute_difference_in_changes_between_members_as_percent_of_their_mean_size": null}}}]}